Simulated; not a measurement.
{"material": "Fd-3m La₂Hf₂O₇(110) on Fm-3m LaP(100)", "family": "junctions of semiconductors and insulators", "design": {"substrate": "LaP", "film": "La2Hf2O7", "fit": 1}, "method": "One abrupt interface between two stoichiometric slabs in vacuum, at 0 K, with the film strained to the substrate. Indices are on the axes of each space group's standard setting. Each crystal was relaxed beforehand in r²SCAN+rVV10 in VASP. The learned potential PET-MAD ranked its faces and endings, and with D3 chose the arrangement, and but for magnetic metals and some other magnets set the film's thinning and inner displacements and each slab's far face, which DFT holds as they are. r²SCAN+rVV10 in our DFT code (PAW, 480 eV, dipole correction) relaxed up to 6 Å on each side of the interface, and the same atoms of each slab alone, for up to three pairs of endings. The values are those of the pair with the highest work of separation less the cost of its two cuts, which is the potential's less what the bare slabs gain in DFT. Band edges are those of the unstrained bulk crystals in HSE06, plus any spin–orbit shift from r²SCAN in VASP, lined up by the atoms' potentials in each slab's middle, and followed to the interface along any field there.", "check_against_measurements": {"summary": "The valence offsets were compared with published measurements on 103 pairs, whatever face was measured, and the conduction offsets on 40, many of them derived from measured gaps. They were 0.91 and 0.93 eV off (root mean square). Half of the valence offsets were within 0.38 eV, but 19 missed by over 1 eV, and the worst by 3.9 eV. Sorted afterwards, those with a face that is said to be made neutral by a partly filled plane, or with a warning of a field, did no better than predicting no change, and those with a gap of over 6 eV were about 1.2 eV off. The work and the dipole are unchecked. About a fifth of the library was added after this comparison: most of its magnets, ordered alloys and semimetals, every crystal of over 24 atoms, and those with Pr, Nd or a noble gas.", "properties": {"valence offset": {"bar": "missed, with a mean error in a change of 0.92 eV, against a bar of 0.35 and 1.76 for predicting no change", "least_change_taken_as_resolved": "0.95 eV"}, "conduction offset": {"bar": "missed, with a mean error in a change of 0.70 eV, against a bar of 0.35 and 1.42 for predicting no change", "least_change_taken_as_resolved": "0.95 eV"}}}, "known_limit": "Our DFT code often warns that a k-mesh, which is shifted off Γ, lacks the crystal's symmetry. For 107 bulk crystals with that warning, the HSE06 gaps were within 0.1 eV of VASP's. Its effect on the slabs is untested.", "warnings": ["Nothing tests how far the two crystals would react in time, or whether this interface could be grown. Other faces, endings or oxygen contents can give very different values."], "caution": "Some of these results are doubtful; see the notes after them.", "substrate": {"formula": "LaP", "space_group": "Fm-3m", "lattice_lengths_A": [6.05, 6.05, 6.05], "face": "(100)", "cells_in_the_ending": 1, "outer_planes_before_relaxing": "LaP, LaP at 3.0 Å", "on_the_relaxed_bare_face": "each element's outermost atom lies at a depth of 0.0 Å for P and 0.0 Å for La", "hse06_gap_eV": 0.07, "r2scan_rvv10_gap_without_spin_orbit_coupling_eV": 0.05, "spin_orbit_coupling_included": true, "bare_ionisation_energy_eV": 3.97, "bare_electron_affinity_eV": 3.9}, "film": {"formula": "La2Hf2O7", "space_group": "Fd-3m", "lattice_lengths_A": [10.736, 10.736, 10.736], "face": "(110)", "cells_in_the_ending": 1, "outer_planes_before_relaxing": "O₂, LaHf at 0.3 Å, O₂ at 0.7 Å, La₂Hf₂O₆ at 2.2 Å (the cut goes through a plane of O₄, and leaves it partly filled, with O₂)", "on_the_relaxed_bare_face": "each element's outermost atom lies at a depth of 0.0 Å for O, 0.2 Å for La and 0.4 Å for Hf", "note": "The lattice lengths are the unstrained crystal's, and the bare levels the strained film's.", "hse06_gap_eV": 5.9, "r2scan_rvv10_gap_without_spin_orbit_coupling_eV": 4.76, "spin_orbit_coupling_included": true, "bare_ionisation_energy_eV": 6.66, "bare_electron_affinity_eV": 0.75}, "fit": "2 cells of La₂Hf₂O₇(110) on 9 of LaP(100), with [1-12] along [011], in 164.7 Å² and 364 atoms; the film is strained by +3.5% and −2.4% in the plane and −0.1% along its normal", "values": {"valence_offset_eV": -3.02, "conduction_offset_eV": 2.81, "work_of_separation_J_per_m2": 0.65, "shortest_distance_across_A": 2.31, "interface_dipole_eV": -0.34, "alignment": "straddling (type I), with the lower conduction edge in LaP and the higher valence edge in LaP"}, "standard_errors": {}, "definitions": {"valence_offset_eV": "The film's valence edge less the substrate's.", "conduction_offset_eV": "The film's conduction edge less the substrate's.", "work_of_separation_J_per_m2": "The energy to part the interface into two relaxed slabs, with the film still strained.", "shortest_distance_across_A": "The shortest distance between an atom of the substrate and one of the film.", "interface_dipole_eV": "How far joining raises the film's levels against the substrate's, from where a common vacuum level puts them."}, "search": ["the learned potential PET-MAD, with D3's dispersion, relaxed 32 placings, and has a work of separation of 0.67 J/m² for this one", "LaP ends, before relaxing and in one cell of its face, in LaP, LaP at 3.0 Å", "La₂Hf₂O₇ ends, before relaxing and in one cell of its face, in O₂, LaHf at 0.3 Å, O₂ at 0.7 Å, La₂Hf₂O₆ at 2.2 Å (the cut goes through a plane of O₄, and leaves it partly filled, with O₂)"], "other_endings": [], "bonding": "shortest distance across 2.31 Å (O–La, the film's atom first); contacts within 1.17 times their covalent radii and 0.7 Å of both atoms' shortest: O–La 3.6 per nm² at 2.31–2.89 Å, Hf–P 1.2 per nm² at 2.68–3.00 Å, La–P 1.8 per nm² at 3.03–3.51 Å, La–La 1.2 per nm² at 3.17–3.37 Å", "structure": {"cell_A": [[-12.833, 0.0, 0.0], [-4.278, -12.833, 0.0], [0.0, 0.0, 56.0]], "symbols": "La P La P La P La P La P La P La P La P La P La P La P La P La P La P La P La P La P La P La P La P La P La P La P La P La P La P La P La P La P La P La P La P La P La P La P La P La P La P La P La P La P La P La P La P La P La P La P La P La P La P La P La P La P La P La P La P La P La P La P La P La P La P La P La P La P La P La P La P La P La P La P La P O O La Hf O O La La Hf Hf O O O O O O O O O O La La Hf Hf O O O O La La Hf Hf O O O O O O O O O O La La Hf Hf O O O O La La Hf Hf O O O O O O O O O O La La Hf Hf O O O O La La Hf Hf O O O O O O O O O O La La Hf Hf O O O O La La Hf Hf O O O O O O O O La Hf O O O O La Hf O O La La Hf Hf O O O O O O O O O O La La Hf Hf O O O O La La Hf Hf O O O O O O O O O O La La Hf Hf O O O O La La Hf Hf O O O O O O O O O O La La Hf Hf O O O O La La Hf Hf O O O O O O O O O O La La Hf Hf O O O O La La Hf Hf O O O O O O O O La Hf O O", "substrate_atoms": 144, "positions_from_the_learned_potential_A": [[-10.69, -6.4, 6.76], [-12.83, -8.55, 6.71], [-12.83, -8.55, 9.7], [-10.7, -6.41, 9.67], [-10.69, -6.42, 12.68], [-12.83, -8.56, 12.68], [-12.83, -8.56, 15.71], [-10.69, -6.42, 15.71], [-10.69, -6.42, 18.73], [-12.83, -8.56, 18.73], [-12.83, -8.56, 21.76], [-10.69, -6.42, 21.76], [-10.68, -6.4, 24.78], [-12.84, -8.57, 24.81], [-12.83, -8.55, 27.72], [-10.63, -6.38, 27.74], [-10.69, -2.13, 6.76], [-12.83, -4.27, 6.71], [-12.83, -4.27, 9.7], [-10.7, -2.13, 9.67], [-10.69, -2.14, 12.68], [-12.83, -4.28, 12.68], [-12.83, -4.28, 15.71], [-10.69, -2.14, 15.71], [-10.69, -2.14, 18.73], [-12.83, -4.28, 18.73], [-12.83, -4.28, 21.76], [-10.69, -2.14, 21.76], [-10.71, -2.14, 24.64], [-12.82, -4.3, 24.8], [-12.72, -4.34, 28.07], [-10.79, -2.14, 27.45], [-6.41, -6.4, 6.76], [-8.56, -8.55, 6.71], [-8.55, -8.55, 9.7], [-6.42, -6.41, 9.67], [-6.42, -6.42, 12.68], [-8.56, -8.56, 12.68], [-8.56, -8.56, 15.71], [-6.42, -6.42, 15.71], [-6.42, -6.42, 18.73], [-8.56, -8.56, 18.73], [-8.56, -8.56, 21.76], [-6.42, -6.42, 21.76], [-6.43, -6.46, 24.74], [-8.58, -8.57, 24.77], [-8.67, -8.6, 27.83], [-6.47, -6.6, 27.65], [-6.41, -2.13, 6.76], [-8.56, -4.27, 6.71], [-8.55, -4.27, 9.7], [-6.42, -2.13, 9.67], [-6.42, -2.14, 12.68], [-8.56, -4.28, 12.68], [-8.56, -4.28, 15.71], [-6.42, -2.14, 15.71], [-6.42, -2.14, 18.73], [-8.56, -4.28, 18.73], [-8.56, -4.28, 21.76], [-6.42, -2.14, 21.76], [-6.39, -2.1, 24.73], [-8.54, -4.24, 24.67], [-8.47, -4.01, 27.52], [-6.29, -2.09, 27.7], [-10.69, -10.68, 6.76], [-12.83, -12.82, 6.71], [-12.83, -12.83, 9.7], [-10.7, -10.69, 9.67], [-10.69, -10.69, 12.68], [-8.56, -0.0, 12.68], [-8.56, -0.0, 15.71], [-10.69, -10.69, 15.71], [-10.69, -10.69, 18.73], [-8.56, -0.0, 18.73], [-8.56, -0.0, 21.76], [-10.69, -10.69, 21.76], [-10.71, -10.7, 24.78], [-12.85, -12.83, 24.75], [-8.58, -0.0, 27.86], [-10.76, -10.71, 27.81], [-2.14, -6.4, 6.76], [-4.28, -8.55, 6.71], [-4.28, -8.55, 9.7], [-2.14, -6.41, 9.67], [-2.14, -6.42, 12.68], [-4.28, -8.56, 12.68], [-4.28, -8.56, 15.71], [-2.14, -6.42, 15.71], [-2.14, -6.42, 18.73], [-4.28, -8.56, 18.73], [-4.28, -8.56, 21.76], [-2.14, -6.42, 21.76], [-14.93, -6.4, 24.77], [-4.26, -8.56, 24.67], [-4.16, -8.47, 27.62], [-14.9, -6.39, 27.81], [-2.14, -2.13, 6.76], [-4.28, -4.27, 6.71], [-4.28, -4.27, 9.7], [-2.14, -2.13, 9.67], [-2.14, -2.14, 12.68], [-4.28, -4.28, 12.68], [-4.28, -4.28, 15.71], [-2.14, -2.14, 15.71], [-2.14, -2.14, 18.73], [-4.28, -4.28, 18.73], [-4.28, -4.28, 21.76], [-2.14, -2.14, 21.76], [-2.12, -2.19, 24.77], [-4.29, -4.3, 24.8], [-4.25, -4.31, 27.71], [-2.2, -2.23, 27.78], [-6.41, -10.68, 6.76], [-8.56, -12.82, 6.71], [-8.55, -12.83, 9.7], [-6.42, -10.69, 9.67], [-6.42, -10.69, 12.68], [-4.28, -0.0, 12.68], [-4.28, -0.0, 15.71], [-6.42, -10.69, 15.71], [-6.42, -10.69, 18.73], [-4.28, -0.0, 18.73], [-4.28, -0.0, 21.76], [-6.42, -10.69, 21.76], [-6.41, -10.69, 24.75], [-8.54, -12.83, 24.79], [-4.26, -0.02, 27.71], [-6.38, -10.78, 27.69], [-14.97, -10.68, 6.76], [-4.28, -12.82, 6.71], [-17.11, -12.83, 9.7], [-14.98, -10.69, 9.67], [-14.97, -10.69, 12.68], [0.0, 0.0, 12.68], [0.0, 0.0, 15.71], [-14.97, -10.69, 15.71], [-14.97, -10.69, 18.73], [0.0, 0.0, 18.73], [0.0, 0.0, 21.76], [-14.97, -10.69, 21.76], [-14.97, -10.72, 24.78], [-0.02, -0.01, 24.74], [-12.89, -0.24, 27.66], [-15.02, -10.69, 27.99], [-14.87, -12.36, 49.25], [-4.47, -8.78, 49.29], [-4.55, -11.2, 49.08], [-10.62, -1.53, 48.94], [-10.96, -3.71, 48.68], [-8.38, -7.73, 48.77], [-3.19, -8.09, 47.25], [-13.94, -11.27, 47.35], [-11.76, -4.67, 47.07], [-9.51, -8.02, 47.14], [-16.27, -10.57, 47.26], [-11.89, -12.21, 47.16], [-9.22, -10.07, 47.13], [-10.22, -6.06, 47.42], [-10.06, -1.17, 47.12], [-13.76, -8.8, 47.2], [-6.61, -10.17, 45.58], [-12.7, -5.99, 45.78], [-10.94, -8.56, 45.75], [-12.67, -1.06, 45.63], [-10.76, -11.26, 45.46], [-4.21, -11.19, 45.22], [-6.4, -8.0, 45.22], [-12.92, -8.13, 45.43], [-14.83, -12.39, 44.94], [-13.05, -10.16, 44.91], [-14.84, -7.56, 44.96], [-4.5, -8.63, 44.96], [-9.66, -8.07, 43.41], [-11.8, -4.86, 43.42], [-13.94, -11.28, 43.41], [-3.25, -8.07, 43.42], [-9.68, -10.44, 43.42], [-5.37, -12.12, 43.42], [-15.71, -10.17, 43.41], [-3.62, -5.97, 43.42], [-12.19, -7.55, 43.42], [-7.14, -8.59, 43.42], [-13.07, -10.17, 41.86], [-14.81, -12.39, 41.86], [-4.5, -8.59, 41.86], [-14.83, -7.55, 41.85], [-4.32, -11.28, 41.52], [-2.18, -4.86, 41.52], [-12.87, -8.07, 41.52], [-6.45, -8.07, 41.52], [-12.67, -5.97, 41.18], [-6.66, -10.17, 41.18], [-12.69, -1.13, 41.19], [-10.91, -8.6, 41.18], [-3.25, -8.07, 39.62], [-13.94, -11.28, 39.62], [-11.8, -4.86, 39.62], [-9.66, -8.07, 39.62], [-16.09, -10.44, 39.63], [-3.24, -5.7, 39.63], [-13.57, -3.76, 39.62], [-10.04, -5.97, 39.63], [-5.77, -7.55, 39.63], [-13.56, -8.59, 39.62], [-10.93, -3.75, 38.07], [-12.67, -5.97, 38.07], [-10.91, -8.59, 38.07], [-8.41, -7.55, 38.06], [-2.18, -4.86, 37.73], [-4.32, -11.28, 37.73], [-6.45, -8.07, 37.73], [-12.87, -8.07, 37.73], [-14.81, -12.39, 37.39], [-13.07, -10.17, 37.39], [-14.83, -7.54, 37.4], [-4.5, -8.6, 37.39], [-9.7, -8.12, 35.86], [-11.89, -5.0, 35.88], [-13.91, -11.27, 35.84], [-3.22, -8.04, 35.85], [-14.0, -4.02, 35.78], [-9.69, -5.77, 35.88], [-15.7, -10.19, 35.85], [-3.65, -6.01, 35.86], [-12.23, -7.54, 35.78], [-7.17, -8.5, 35.84], [-13.07, -10.14, 34.33], [-14.8, -12.45, 34.33], [-4.47, -8.65, 34.3], [-14.83, -7.63, 34.24], [-4.1, -11.17, 34.03], [-2.18, -4.63, 33.67], [-12.93, -8.16, 33.79], [-6.38, -8.02, 34.03], [-12.83, -5.98, 33.39], [-10.93, -3.89, 33.79], [-8.33, -7.64, 33.47], [-10.93, -8.62, 33.56], [-3.14, -7.97, 32.05], [-13.81, -11.1, 31.44], [-11.79, -4.71, 32.22], [-9.58, -8.2, 32.13], [-16.08, -10.54, 31.94], [-3.32, -5.69, 32.06], [-13.42, -3.52, 32.09], [-10.34, -6.22, 31.94], [-5.63, -7.49, 32.19], [-13.61, -8.74, 31.93], [-11.39, -4.01, 30.3], [-8.49, -7.83, 30.34], [-4.79, -10.97, 30.26], [-6.37, -7.78, 30.37], [-9.37, -0.33, 30.0], [-4.51, -8.55, 29.93], [-6.31, -5.94, 49.25], [-8.75, -2.36, 49.29], [-8.83, -4.78, 49.08], [-6.34, -7.95, 48.94], [-6.68, -10.13, 48.68], [-12.66, -1.31, 48.77], [-7.47, -1.67, 47.25], [-5.38, -4.85, 47.35], [-7.48, -11.09, 47.07], [-0.95, -1.6, 47.14], [-7.72, -4.16, 47.26], [-3.34, -5.8, 47.16], [-13.5, -3.65, 47.13], [-5.94, -12.47, 47.42], [-5.78, -7.59, 47.12], [-5.2, -2.39, 47.2], [-10.89, -3.75, 45.58], [-8.42, -12.41, 45.78], [-2.38, -2.14, 45.75], [-8.39, -7.47, 45.63], [-2.2, -4.84, 45.46], [-8.49, -4.77, 45.22], [-10.68, -1.59, 45.22], [-4.37, -1.71, 45.43], [-6.27, -5.97, 44.94], [-4.5, -3.74, 44.91], [-6.28, -1.14, 44.96], [-8.77, -2.21, 44.96], [-1.11, -1.65, 43.41], [-7.53, -11.28, 43.42], [-5.39, -4.86, 43.41], [-7.52, -1.65, 43.42], [-13.95, -4.02, 43.42], [-9.65, -5.7, 43.42], [-7.15, -3.76, 43.41], [-12.17, -12.38, 43.42], [-3.63, -1.14, 43.42], [-11.42, -2.17, 43.42], [-4.52, -3.75, 41.86], [-6.26, -5.97, 41.86], [-8.78, -2.18, 41.86], [-6.27, -1.13, 41.85], [-8.6, -4.86, 41.52], [-10.73, -11.28, 41.52], [-4.31, -1.65, 41.52], [-10.73, -1.65, 41.52], [-8.39, -12.39, 41.18], [-10.93, -3.75, 41.18], [-8.41, -7.54, 41.19], [-2.36, -2.18, 41.18], [-7.52, -1.65, 39.62], [-5.39, -4.86, 39.62], [-7.53, -11.28, 39.62], [-1.11, -1.65, 39.62], [-7.54, -4.02, 39.63], [-11.79, -12.12, 39.63], [-9.29, -10.17, 39.62], [-5.76, -12.38, 39.63], [-10.05, -1.14, 39.63], [-5.0, -2.17, 39.62], [-6.65, -10.17, 38.07], [-8.4, -12.39, 38.07], [-2.36, -2.18, 38.07], [-12.69, -1.13, 38.06], [-10.74, -11.28, 37.73], [-8.59, -4.86, 37.73], [-10.73, -1.65, 37.73], [-4.32, -1.65, 37.73], [-6.25, -5.97, 37.39], [-4.52, -3.75, 37.39], [-6.27, -1.13, 37.4], [-8.77, -2.18, 37.39], [-1.12, -1.65, 35.9], [-7.58, -11.44, 35.86], [-5.34, -4.86, 35.88], [-7.51, -1.6, 35.85], [-9.69, -10.48, 35.8], [-5.34, -12.12, 35.82], [-7.12, -3.72, 35.86], [-12.18, -12.37, 35.88], [-3.61, -1.17, 35.79], [-11.49, -2.14, 35.82], [-4.47, -3.71, 34.35], [-6.3, -5.97, 34.37], [-8.82, -2.16, 34.35], [-6.27, -1.07, 34.34], [-8.56, -4.63, 34.16], [-10.85, -11.4, 33.84], [-4.42, -1.68, 33.76], [-10.72, -1.61, 34.0], [-8.44, -12.4, 33.56], [-6.62, -10.23, 33.78], [-12.73, -0.96, 33.52], [-2.46, -2.08, 33.24], [-7.65, -1.73, 31.67], [-5.49, -4.8, 32.22], [-7.53, -11.09, 32.29], [-0.93, -1.5, 31.98], [-7.83, -4.07, 32.16], [-12.08, -12.28, 32.18], [-9.33, -10.22, 32.05], [-6.12, -12.46, 31.65], [-10.29, -1.85, 32.04], [-5.35, -2.35, 32.07], [-6.66, -9.82, 30.96], [-12.53, -1.01, 30.29], [-8.87, -5.33, 30.37], [-10.64, -2.0, 30.08], [-6.58, -5.77, 30.46], [-8.83, -3.05, 29.74]], "relaxed_positions_A": [[-10.69, -6.4, 6.76], [-12.83, -8.55, 6.71], [-12.83, -8.55, 9.7], [-10.7, -6.41, 9.67], [-10.69, -6.42, 12.68], [-12.83, -8.56, 12.68], [-12.83, -8.56, 15.71], [-10.69, -6.42, 15.71], [-10.69, -6.42, 18.73], [-12.83, -8.56, 18.73], [-12.83, -8.56, 21.76], [-10.69, -6.42, 21.76], [-10.7, -6.4, 24.82], [-12.84, -8.56, 24.87], [-12.83, -8.53, 27.81], [-10.62, -6.36, 27.83], [-10.69, -2.13, 6.76], [-12.83, -4.27, 6.71], [-12.83, -4.27, 9.7], [-10.7, -2.13, 9.67], [-10.69, -2.14, 12.68], [-12.83, -4.28, 12.68], [-12.83, -4.28, 15.71], [-10.69, -2.14, 15.71], [-10.69, -2.14, 18.73], [-12.83, -4.28, 18.73], [-12.83, -4.28, 21.76], [-10.69, -2.14, 21.76], [-10.71, -2.13, 24.68], [-12.82, -4.29, 24.81], [-12.74, -4.31, 28.12], [-10.8, -2.12, 27.52], [-6.41, -6.4, 6.76], [-8.56, -8.55, 6.71], [-8.55, -8.55, 9.7], [-6.42, -6.41, 9.67], [-6.42, -6.42, 12.68], [-8.56, -8.56, 12.68], [-8.56, -8.56, 15.71], [-6.42, -6.42, 15.71], [-6.42, -6.42, 18.73], [-8.56, -8.56, 18.73], [-8.56, -8.56, 21.76], [-6.42, -6.42, 21.76], [-6.42, -6.45, 24.77], [-8.58, -8.56, 24.79], [-8.65, -8.58, 27.87], [-6.48, -6.58, 27.71], [-6.41, -2.13, 6.76], [-8.56, -4.27, 6.71], [-8.55, -4.27, 9.7], [-6.42, -2.13, 9.67], [-6.42, -2.14, 12.68], [-8.56, -4.28, 12.68], [-8.56, -4.28, 15.71], [-6.42, -2.14, 15.71], [-6.42, -2.14, 18.73], [-8.56, -4.28, 18.73], [-8.56, -4.28, 21.76], [-6.42, -2.14, 21.76], [-6.39, -2.1, 24.75], [-8.54, -4.24, 24.72], [-8.47, -4.0, 27.58], [-6.28, -2.09, 27.72], [-10.69, -10.68, 6.76], [-12.83, -12.82, 6.71], [-12.83, -12.83, 9.7], [-10.7, -10.69, 9.67], [-10.69, -10.69, 12.68], [-8.56, 0.0, 12.68], [-8.56, 0.0, 15.71], [-10.69, -10.69, 15.71], [-10.69, -10.69, 18.73], [-8.56, 0.0, 18.73], [-8.56, 0.0, 21.76], [-10.69, -10.69, 21.76], [-10.7, -10.69, 24.82], [-12.85, -12.82, 24.77], [-8.57, 0.01, 27.92], [-10.74, -10.69, 27.87], [-2.14, -6.4, 6.76], [-4.28, -8.55, 6.71], [-4.28, -8.55, 9.7], [-2.14, -6.41, 9.67], [-2.14, -6.42, 12.68], [-4.28, -8.56, 12.68], [-4.28, -8.56, 15.71], [-2.14, -6.42, 15.71], [-2.14, -6.42, 18.73], [-4.28, -8.56, 18.73], [-4.28, -8.56, 21.76], [-2.14, -6.42, 21.76], [-14.93, -6.39, 24.81], [-4.25, -8.56, 24.71], [-4.18, -8.47, 27.69], [-14.89, -6.37, 27.83], [-2.14, -2.13, 6.76], [-4.28, -4.27, 6.71], [-4.28, -4.27, 9.7], [-2.14, -2.13, 9.67], [-2.14, -2.14, 12.68], [-4.28, -4.28, 12.68], [-4.28, -4.28, 15.71], [-2.14, -2.14, 15.71], [-2.14, -2.14, 18.73], [-4.28, -4.28, 18.73], [-4.28, -4.28, 21.76], [-2.14, -2.14, 21.76], [-2.12, -2.19, 24.8], [-4.28, -4.3, 24.84], [-4.27, -4.29, 27.79], [-2.18, -2.2, 27.82], [-6.41, -10.68, 6.76], [-8.56, -12.82, 6.71], [-8.55, -12.83, 9.7], [-6.42, -10.69, 9.67], [-6.42, -10.69, 12.68], [-4.28, 0.0, 12.68], [-4.28, 0.0, 15.71], [-6.42, -10.69, 15.71], [-6.42, -10.69, 18.73], [-4.28, 0.0, 18.73], [-4.28, 0.0, 21.76], [-6.42, -10.69, 21.76], [-6.41, -10.67, 24.77], [-8.53, -12.82, 24.8], [-4.25, -0.01, 27.73], [-6.37, -10.77, 27.73], [-14.97, -10.68, 6.76], [-4.28, -12.82, 6.71], [-17.11, -12.83, 9.7], [-14.98, -10.69, 9.67], [-14.97, -10.69, 12.68], [0.0, 0.0, 12.68], [0.0, 0.0, 15.71], [-14.97, -10.69, 15.71], [-14.97, -10.69, 18.73], [0.0, 0.0, 18.73], [0.0, 0.0, 21.76], [-14.97, -10.69, 21.76], [-14.96, -10.71, 24.82], [-0.01, -0.0, 24.77], [-12.88, -0.18, 27.68], [-15.02, -10.68, 28.06], [-14.88, -12.36, 49.35], [-4.49, -8.78, 49.39], [-4.57, -11.2, 49.17], [-10.64, -1.54, 49.04], [-10.97, -3.72, 48.78], [-8.4, -7.73, 48.87], [-3.21, -8.09, 47.34], [-13.95, -11.27, 47.45], [-11.77, -4.68, 47.17], [-9.53, -8.02, 47.24], [-16.29, -10.58, 47.35], [-11.91, -12.22, 47.26], [-9.23, -10.07, 47.23], [-10.23, -6.06, 47.52], [-10.07, -1.18, 47.22], [-13.77, -8.81, 47.29], [-6.63, -10.17, 45.67], [-12.72, -5.99, 45.88], [-10.95, -8.56, 45.85], [-12.68, -1.06, 45.73], [-10.77, -11.26, 45.56], [-4.23, -11.19, 45.32], [-6.42, -8.01, 45.32], [-12.94, -8.13, 45.53], [-14.84, -12.39, 45.04], [-13.07, -10.16, 45.01], [-14.85, -7.56, 45.06], [-4.51, -8.63, 45.06], [-9.68, -8.07, 43.51], [-11.82, -4.86, 43.51], [-13.96, -11.28, 43.51], [-3.26, -8.07, 43.51], [-9.69, -10.44, 43.51], [-5.39, -12.12, 43.51], [-15.72, -10.18, 43.51], [-3.63, -5.97, 43.52], [-12.2, -7.56, 43.51], [-7.15, -8.59, 43.51], [-13.09, -10.17, 41.96], [-14.83, -12.39, 41.96], [-4.51, -8.6, 41.95], [-14.85, -7.55, 41.95], [-4.33, -11.28, 41.62], [-2.19, -4.86, 41.62], [-12.89, -8.07, 41.62], [-6.47, -8.07, 41.62], [-12.69, -5.97, 41.28], [-6.67, -10.17, 41.28], [-12.71, -1.13, 41.28], [-10.93, -8.6, 41.28], [-3.26, -8.07, 39.72], [-13.96, -11.28, 39.72], [-11.82, -4.86, 39.72], [-9.68, -8.07, 39.72], [-16.11, -10.44, 39.72], [-3.25, -5.7, 39.72], [-13.58, -3.76, 39.72], [-10.05, -5.97, 39.73], [-5.79, -7.56, 39.72], [-13.57, -8.59, 39.72], [-10.95, -3.76, 38.17], [-12.69, -5.97, 38.17], [-10.93, -8.6, 38.16], [-8.43, -7.55, 38.16], [-2.2, -4.87, 37.83], [-4.33, -11.28, 37.83], [-6.47, -8.07, 37.83], [-12.89, -8.07, 37.83], [-14.83, -12.39, 37.49], [-13.09, -10.17, 37.49], [-14.85, -7.55, 37.49], [-4.51, -8.6, 37.49], [-9.72, -8.12, 35.94], [-11.89, -4.99, 35.97], [-13.92, -11.27, 35.94], [-3.23, -8.04, 35.94], [-14.01, -4.03, 35.88], [-9.7, -5.76, 35.97], [-15.71, -10.19, 35.94], [-3.67, -6.01, 35.96], [-12.24, -7.54, 35.89], [-7.19, -8.52, 35.94], [-13.06, -10.14, 34.45], [-14.81, -12.44, 34.42], [-4.48, -8.64, 34.39], [-14.85, -7.62, 34.34], [-4.11, -11.18, 34.12], [-2.19, -4.68, 33.77], [-12.95, -8.17, 33.88], [-6.39, -8.02, 34.14], [-12.83, -5.99, 33.47], [-10.96, -3.87, 33.85], [-8.36, -7.64, 33.59], [-10.94, -8.59, 33.65], [-3.18, -8.01, 32.14], [-13.85, -11.15, 31.54], [-11.81, -4.72, 32.3], [-9.6, -8.18, 32.22], [-16.13, -10.55, 32.02], [-3.34, -5.72, 32.17], [-13.45, -3.53, 32.17], [-10.3, -6.18, 32.05], [-5.67, -7.51, 32.28], [-13.65, -8.76, 32.04], [-11.36, -3.99, 30.4], [-8.49, -7.81, 30.44], [-4.84, -11.0, 30.34], [-6.38, -7.79, 30.46], [-9.39, -0.3, 30.06], [-4.53, -8.56, 30.01], [-6.33, -5.94, 49.35], [-8.77, -2.37, 49.39], [-8.85, -4.78, 49.17], [-6.36, -7.95, 49.04], [-6.69, -10.13, 48.78], [-12.68, -1.32, 48.87], [-7.48, -1.67, 47.34], [-5.4, -4.86, 47.45], [-7.5, -11.09, 47.17], [-0.97, -1.6, 47.24], [-7.73, -4.16, 47.35], [-3.35, -5.8, 47.26], [-13.51, -3.65, 47.23], [-5.95, -12.48, 47.52], [-5.8, -7.59, 47.22], [-5.22, -2.39, 47.29], [-10.91, -3.75, 45.67], [-8.44, -12.41, 45.88], [-2.4, -2.14, 45.85], [-8.41, -7.48, 45.73], [-2.22, -4.84, 45.56], [-8.51, -4.77, 45.32], [-10.7, -1.59, 45.32], [-4.38, -1.71, 45.53], [-6.29, -5.97, 45.04], [-4.51, -3.75, 45.01], [-6.3, -1.15, 45.06], [-8.79, -2.22, 45.06], [-1.12, -1.66, 43.51], [-7.54, -11.28, 43.51], [-5.4, -4.86, 43.51], [-7.54, -1.66, 43.51], [-13.97, -4.02, 43.51], [-9.67, -5.7, 43.51], [-7.17, -3.76, 43.51], [-12.19, -12.38, 43.52], [-3.65, -1.14, 43.51], [-11.43, -2.17, 43.51], [-4.53, -3.76, 41.96], [-6.27, -5.97, 41.96], [-8.79, -2.18, 41.95], [-6.29, -1.13, 41.95], [-8.61, -4.87, 41.62], [-10.75, -11.28, 41.62], [-4.33, -1.66, 41.62], [-10.75, -1.66, 41.62], [-8.41, -12.39, 41.28], [-10.95, -3.75, 41.28], [-8.43, -7.55, 41.28], [-2.37, -2.18, 41.28], [-7.54, -1.66, 39.72], [-5.4, -4.86, 39.72], [-7.54, -11.28, 39.72], [-1.12, -1.66, 39.72], [-7.55, -4.02, 39.72], [-11.81, -12.12, 39.72], [-9.31, -10.18, 39.72], [-5.77, -12.38, 39.73], [-10.06, -1.14, 39.72], [-5.02, -2.17, 39.72], [-6.67, -10.17, 38.17], [-8.41, -12.39, 38.17], [-2.37, -2.18, 38.16], [-12.71, -1.13, 38.16], [-10.75, -11.28, 37.83], [-8.61, -4.86, 37.83], [-10.75, -1.66, 37.83], [-4.33, -1.66, 37.83], [-6.27, -5.97, 37.49], [-4.53, -3.75, 37.49], [-6.29, -1.13, 37.49], [-8.79, -2.18, 37.49], [-1.16, -1.66, 35.94], [-7.58, -11.41, 35.95], [-5.36, -4.85, 35.97], [-7.52, -1.61, 35.93], [-9.71, -10.48, 35.9], [-5.35, -12.13, 35.91], [-7.14, -3.73, 35.95], [-12.2, -12.39, 35.98], [-3.64, -1.17, 35.9], [-11.5, -2.15, 35.92], [-4.49, -3.71, 34.45], [-6.31, -5.97, 34.46], [-8.83, -2.16, 34.44], [-6.29, -1.08, 34.42], [-8.58, -4.66, 34.21], [-10.85, -11.39, 33.94], [-4.42, -1.69, 33.87], [-10.73, -1.61, 34.09], [-8.45, -12.39, 33.68], [-6.63, -10.22, 33.87], [-12.72, -0.96, 33.61], [-2.43, -2.07, 33.42], [-7.65, -1.72, 31.8], [-5.48, -4.8, 32.29], [-7.55, -11.09, 32.39], [-0.96, -1.51, 32.08], [-7.82, -4.07, 32.23], [-12.09, -12.28, 32.28], [-9.34, -10.2, 32.17], [-6.15, -12.48, 31.78], [-10.25, -1.79, 32.14], [-5.32, -2.34, 32.16], [-6.68, -9.84, 31.03], [-12.54, -1.0, 30.43], [-8.88, -5.3, 30.44], [-10.64, -1.98, 30.19], [-6.55, -5.77, 30.51], [-8.84, -3.01, 29.82]], "largest_force_eV_per_A": 0.033}, "notes_on_the_results": {"warnings": ["r²SCAN all but closes LaP's gap, so its edges are less sure.", "La₂Hf₂O₇'s bare levels, and so the dipole, are those of its partly filled plane, and may be far from a real surface's. So may the line-up, where the crystals hardly bond.", "The joined cell has rearranged, moving an atom of O in La₂Hf₂O₇ by 1.4 Å, and another search could end elsewhere."]}, "run_times": ["structure search with the learned potential PET-MAD and D3 (364 atoms): 676 s on 16 vCPUs (Intel Xeon).", "r²SCAN+rVV10 potentials and edges of a bulk crystal in our DFT code, 2 runs (2 to 22 atoms): 5 to 9 s each on 16 vCPUs (AMD EPYC).", "HSE06 band edges of a bulk crystal in our DFT code (2 atoms): 6 s on 16 vCPUs (AMD EPYC).", "HSE06 band edges of a bulk crystal in our DFT code (22 atoms): 20 s on 60 vCPUs (AMD EPYC).", "r²SCAN+rVV10 relaxation of a slab in our DFT code (364 atoms): 3,973 s on 60 vCPUs (Intel Xeon).", "r²SCAN+rVV10 single point of a slab in our DFT code (364 atoms): 950 s on 60 vCPUs (Intel Xeon).", "r²SCAN+rVV10 relaxation of a slab in our DFT code, 2 runs (144 to 220 atoms): 118 to 454 s each on 16 vCPUs (AMD EPYC, Intel Xeon).", "r²SCAN+rVV10 single point of a slab in our DFT code, 2 runs (144 to 220 atoms): 78 to 331 s each on 16 vCPUs (Intel Xeon)."]}